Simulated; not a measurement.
{"formula": "GaTc3O12", "space_group": "R3c", "property": "effective masses", "method": {"name": "r²SCAN without spin–orbit coupling or phonons, as the bare bands' conductivity masses, averaged over each edge's carriers at 300 K", "program": "The DFT code and BoltzTraP2 26.3.1"}, "notes": ["A carrier's mass is the harmonic mean over directions.", "The distance to the next band is the least at one k-point, among the states within 0.1 eV of the edge.", "A density-of-states mass gives the effective density of states at 300 K, and can lie under the conductivity mass where a band isn't parabolic.", "Coordinates of k are in the reciprocal axes of the conventional cell.", "The remaining notes are on the crystal's structure and ground state.", "The gap in r²SCAN is typically 20 to 30% too narrow, by our tests."], "caution": "Some of these results are doubtful; see the notes after them.", "values": {"electron_mass_mₑ": 17, "electron_masses_by_direction_mₑ": {"in the ab plane": 18, "along c": 15}, "electron_density_of_states_mass_mₑ": 14, "effective_density_of_conduction_states_at_300_K_per_cm3": 1.3e+21, "conduction_bottom_at": "zone-boundary point k = (0, 0.5, 1)", "distance_to_the_next_conduction_band_eV": 0.0, "hole_mass_mₑ": 14, "hole_masses_by_direction_mₑ": {"in the ab plane": 12, "along c": 22}, "hole_density_of_states_mass_mₑ": 17, "effective_density_of_valence_states_at_300_K_per_cm3": 1.8e+21, "valence_top_at": "zone-boundary point k = (0, 0.5, 1)", "distance_to_the_next_valence_band_eV": 0.0}, "structure": {"cell": {"a": 8.455, "c": 27.236}, "sites": [["Ga", "6a", 0, 0, 0], ["Tc", "18b", 0.0124, 0.3052, 0.0901], ["O", "18b", 0.078, 0.218, 0.0403], ["O", "18b", 0.1741, 0.419, 0.4025], ["O", "18b", 0.194, 0.3948, 0.2918], ["O", "18b", 0.2041, 0.4528, 0.1248]], "relaxed_in": "r²SCAN", "starting_structure": "a guess, made by putting other elements into another crystal's structure, and relaxing or resizing it with learned potentials"}, "ground_state": {"method": "r²SCAN", "program": "dft", "energy_above_hull_meV_per_atom": 0, "magnetic_order": "none"}, "notes_on_the_results": {"on_the_method": {"known_error": "We have no test on bands as narrow as its electrons' and holes', whose masses depend strongly on the functional, and whose real carriers often hop as small polarons."}}, "run_times": {"this_property": ["r²SCAN single point with band energies, 4 runs (32 atoms, 25 k-points): from 20 s (bands at 17 k-points) to 5.8 min (bands at 320 k-points) on 16 vCPUs (Intel Xeon), summing to 10 min.", "r²SCAN single point with band energies (32 atoms, 25 k-points, bands at 3 k-points): 14 s on 4 vCPUs (Intel Xeon).", "BoltzTraP2, band interpolation and Boltzmann transport (32 atoms, 28 bands, 97 irreducible k-points): 7 s on 4 vCPUs (AMD EPYC).", "Together these used 2.8 vCPU-hours."]}}